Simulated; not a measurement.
{"material": "C2/m TaSb₂(20-1) on Pnma YAlO₃(001)", "family": "metals on semiconductors and insulators", "design": {"substrate": "YAlO3", "film": "TaSb2", "fit": 1}, "method": "One abrupt interface between two stoichiometric slabs in vacuum, at 0 K, with the film strained to the substrate. Indices are on the axes of each space group's standard setting. Each crystal was relaxed beforehand in r²SCAN+rVV10 in VASP. The learned potential PET-MAD ranked its faces and endings, and with D3 chose the arrangement, and but for magnetic metals and some other magnets set the film's thinning and inner displacements and each slab's far face, which DFT holds as they are. r²SCAN+rVV10 in our DFT code (PAW, 480 eV, dipole correction) relaxed up to 6 Å on each side of the interface, and the same atoms of each slab alone, for up to three pairs of endings. The values are those of the pair with the highest work of separation less the cost of its two cuts, which is the potential's less what the bare slabs gain in DFT. Band edges are those of the unstrained bulk crystals in HSE06, plus any spin–orbit shift from r²SCAN in VASP, lined up by the atoms' potentials in each slab's middle, and followed to the interface along any field there.", "check_against_measurements": {"summary": "The barriers were compared with published measurements on 249 pairs, whatever face was measured and with a pair's two barriers related by its measured gap, and were 0.45 eV off for electrons and 0.53 for holes (root mean square), with the largest misses on wide gaps. Their differences between two substrates under one metal beat predicting none, though for electrons only narrowly without the gaps of over 5 eV, but those between two metals on one substrate didn't: they were 0.44 eV off against 0.38, though 70% of those measured at 0.2 eV or more had the right sign. The works were compared with those of 62 pairs, mostly from liquid drops on ceramics or glass and then raised by 28% (the median by which the solid metals' calculated surface energies exceed their liquids' measured surface tensions), and were 0.76 J/m² too high on average, most of all on nitrides, SiC and diamond, and their differences were worse than predicting none (1.04 against 0.54 J/m²). The dipole is unchecked. Where two metals' barriers were calculated to differ by 0.65 eV or more, the measured difference was typically a third of that, so a ranking of metals is the calculation's, and may not hold in real contacts. The 25 electron barriers that were calculated at 0.6 eV or less, with 1.5 eV or more for holes, were 0.5 eV too low on average. About a fifth of the library was added after this comparison: most of its magnets, ordered alloys and semimetals, every crystal of over 24 atoms, and those with Pr, Nd or a noble gas. Eleven electron barriers with those metals, seven of them Cr's, were then 0.77 eV off, or 0.43 without Cr on BN, which was 2.2 eV too low. Three more were stopped unfinished.", "properties": {"electron barrier": {"bar": "missed, with an error in a change of substrate of 0.63 eV, against a bar of 0.40 and 1.31 for predicting no change", "least_change_taken_as_resolved": "0.65 eV"}, "hole barrier": {"bar": "missed, with an error in a change of substrate of 0.80 eV, against a bar of 0.40 and 1.71 for predicting no change", "least_change_taken_as_resolved": "0.8 eV"}}, "failed": {"a barrier's change between two metals on one substrate": "an error of 0.44 eV, against a bar of 0.40 and 0.38 for predicting no change", "work of separation": "an error in a change of 1.04 J/m², against a bar of 0.45 and 0.54 for predicting no change"}}, "known_limit": "Against measurements of liquid metals on crystals with a gap, this method's works of separation did worse than predicting no change. They are those of ideal, clean faces, and can be many times the measured ones, above all on diamond, SiC and nitrides.", "warnings": ["Nothing tests how far the two crystals would react in time, or whether this interface could be grown. Other faces, endings or oxygen contents can give very different values."], "caution": "Some of these results are doubtful; see the notes after them.", "substrate": {"formula": "YAlO3", "space_group": "Pnma", "lattice_lengths_A": [5.308, 7.359, 5.168], "face": "(001)", "cells_in_the_ending": 1, "outer_planes_before_relaxing": "O₂, O at 0.6 Å, Y₂Al₂ at 1.1 Å, O at 1.5 Å", "on_the_relaxed_bare_face": "each element's outermost atom lies at a depth of 0.0 Å for O, 0.8 Å for Y and 1.0 Å for Al", "hse06_gap_eV": 7.36, "r2scan_rvv10_gap_without_spin_orbit_coupling_eV": 6.24, "spin_orbit_coupling_included": true, "bare_ionisation_energy_eV": 7.68, "bare_electron_affinity_eV": 0.33}, "film": {"formula": "TaSb2", "space_group": "C2/m", "lattice_lengths_A": [10.245, 3.672, 8.328], "face": "(20-1)", "cells_in_the_ending": 1, "outer_planes_before_relaxing": "Sb, Sb at 0.3 Å, Ta at 1.0 Å, Ta at 2.1 Å", "on_the_relaxed_bare_face": "each element's outermost atom lies at a depth of 0.0 Å for Sb and 1.1 Å for Ta", "note": "The lattice lengths are the unstrained crystal's, and the bare levels the strained film's.", "bare_work_function_eV": 4.9}, "fit": "3 cells of TaSb₂(20-1) on 2 of YAlO₃(001), with [1-32] along [110], in 78.1 Å² and 194 atoms; the film is strained by +1.7% and −3.6% in the plane and +0.9% along its normal", "values": {"electron_barrier_eV": 3.75, "hole_barrier_eV": 3.61, "work_of_separation_J_per_m2": 0.6, "shortest_distance_across_A": 2.09, "interface_dipole_eV": 0.82}, "standard_errors": {"work_of_separation_J_per_m2": 0.07, "electron_barrier_eV": 0.31, "hole_barrier_eV": 0.31, "interface_dipole_eV": 0.05, "shortest_distance_across_A": 0.05}, "definitions": {"electron_barrier_eV": "The substrate's conduction edge less the Fermi level.", "hole_barrier_eV": "The Fermi level less the substrate's valence edge.", "work_of_separation_J_per_m2": "The energy to part the interface into two relaxed slabs, with the film still strained.", "shortest_distance_across_A": "The shortest distance between an atom of the substrate and one of the film.", "interface_dipole_eV": "How far joining raises the film's levels against the substrate's, from where a common vacuum level puts them.", "standard_errors": "Rough allowances for tied endings, a field in a slab, charge in r²SCAN's bands or a semimetal's gap on the k-mesh. They aren't statistical, and leave out the method's own error."}, "search": ["the learned potential PET-MAD, with D3's dispersion, relaxed 30 placings of 2 pairs of endings, and has a work of separation of 0.73 J/m² for this one", "YAlO₃ ends, before relaxing and in one cell of its face, in O₂, O at 0.6 Å, Y₂Al₂ at 1.1 Å, O at 1.5 Å", "TaSb₂ ends, before relaxing and in one cell of its face, in Sb, Sb at 0.3 Å, Ta at 1.0 Å, Ta at 2.1 Å"], "other_endings": ["in the same DFT with YAlO₃ ending in O, O at 0.5 Å, O at 1.1 Å, Y₂Al₂ at 1.5 Å (the cut goes through a plane of O₂, and leaves it partly filled, with O), which ranks 0.00 J/m² behind: electron barrier 3.13 eV, hole barrier 4.23 eV, dipole +0.92 eV and work of separation 0.74 J/m², with a bare ionisation energy of 8.20 eV for YAlO₃ and Ta–O nearest across (its joined cell's furthest atom, of O, moved 2.39 Å; less sure, for a rearranged joined cell)", "another pair of endings ties with the first, in this ranking or in the potential's alone, so its values could have come first"], "bonding": "shortest distance across 2.09 Å (Sb–O, the film's atom first); contacts within 1.17 times their covalent radii and 0.7 Å of both atoms' shortest: Sb–O 2.6 per nm² at 2.09–2.14 Å, Sb–Y 5.1 per nm² at 3.37–3.50 Å, Ta–Y 2.6 per nm² at 3.75–4.11 Å", "structure": {"cell_A": [[5.308, 7.359, 0.0], [-5.308, 7.359, 0.0], [0.0, 0.0, 46.08]], "symbols": "O O O Y Al Al Y O O O O O O Y Al Al Y O O O O O O Y Al Al Y O O O O O O Y Al Al Y O O O O O O Y Al Al Y O O O O O O Y Al Al Y O O O O O O Y Al Al Y O O O O O O Y Al Al Y O O O O O O Y Al Al Y O O O O O O Y Al Al Y O O O O O O Y Al Al Y O O O O O O Y Al Al Y O O O O O O Y Al Al Y O O O O O O Y Al Al Y O O O Sb Sb Ta Ta Sb Sb Sb Sb Ta Ta Sb Sb Sb Sb Ta Ta Sb Sb Sb Sb Ta Ta Sb Sb Sb Sb Ta Ta Sb Sb Sb Sb Ta Ta Sb Sb Sb Sb Ta Ta Sb Sb Sb Sb Ta Ta Sb Sb Sb Sb Ta Ta Sb Sb", "substrate_atoms": 140, "positions_from_the_learned_potential_A": [[1.72, 3.55, 6.72], [-3.59, 7.49, 6.72], [0.02, 5.52, 7.26], [-2.54, 9.2, 7.56], [-5.15, 7.31, 7.68], [0.16, 3.72, 7.68], [2.43, 5.52, 7.53], [-0.21, 9.2, 7.75], [-1.52, 11.31, 8.64], [3.79, 7.08, 8.65], [1.08, 3.96, 9.24], [1.08, 7.08, 9.23], [-2.8, 9.2, 9.77], [-0.29, 12.88, 10.11], [-2.64, 7.36, 10.2], [-2.64, 11.04, 10.2], [0.25, 1.84, 10.25], [2.79, 5.52, 10.62], [-1.1, 10.7, 11.27], [-1.1, 7.7, 11.27], [1.57, 3.35, 11.74], [-3.74, 7.69, 11.74], [0.11, 5.52, 12.36], [-2.38, 9.2, 12.73], [0.0, 0.0, 12.79], [0.0, 3.68, 12.79], [2.38, 5.52, 12.85], [-0.11, 9.2, 13.22], [-1.56, 11.36, 13.85], [3.75, 7.04, 13.85], [1.1, 4.0, 14.3], [1.1, 7.04, 14.3], [-2.77, 9.2, 14.94], [-0.28, 12.88, 15.31], [-2.65, 7.36, 15.37], [2.65, 3.68, 15.37], [0.28, 1.84, 15.43], [2.77, 5.52, 15.8], [-1.1, 10.72, 16.44], [-1.1, 7.68, 16.44], [1.56, 3.36, 16.89], [-3.75, 7.68, 16.89], [0.11, 5.52, 17.52], [-2.38, 9.2, 17.89], [0.0, 0.0, 17.95], [0.0, 3.68, 17.95], [2.38, 5.52, 18.02], [-0.11, 9.2, 18.38], [-1.58, 11.37, 18.96], [3.75, 7.04, 19.02], [1.1, 3.98, 19.49], [1.11, 7.02, 19.47], [-2.74, 9.2, 20.12], [-0.28, 12.88, 20.46], [-2.63, 7.37, 20.55], [-2.62, 11.03, 20.55], [0.33, 1.85, 20.61], [2.77, 5.53, 20.97], [-0.97, 10.87, 21.36], [-0.99, 7.52, 21.37], [1.57, 3.34, 22.12], [-3.73, 7.68, 22.15], [0.21, 5.49, 22.8], [-2.56, 9.19, 23.6], [5.24, 7.4, 23.05], [-0.04, 3.65, 23.05], [2.46, 5.52, 23.18], [-0.23, 9.19, 23.28], [-1.68, 11.23, 23.84], [3.7, 7.17, 24.11], [1.72, 10.91, 6.72], [1.72, 7.49, 6.72], [0.02, 12.88, 7.26], [2.77, 9.2, 7.56], [0.16, 7.31, 7.68], [0.16, 11.08, 7.68], [-2.88, 5.52, 7.53], [-0.21, 1.84, 7.75], [-1.52, 3.95, 8.64], [-1.52, 7.08, 8.65], [1.08, 11.32, 9.24], [-4.23, 7.08, 9.23], [2.51, 9.2, 9.77], [-0.29, 5.52, 10.11], [2.66, 7.36, 10.2], [-2.64, 3.68, 10.2], [0.25, 9.2, 10.25], [-2.52, 5.52, 10.62], [-1.1, 3.34, 11.27], [4.21, 7.7, 11.27], [1.57, 10.71, 11.74], [1.57, 7.69, 11.74], [0.11, 12.88, 12.36], [2.93, 9.2, 12.73], [0.0, 7.36, 12.79], [-0.0, 11.04, 12.79], [-2.93, 5.52, 12.85], [-0.11, 1.84, 13.22], [-1.56, 4.0, 13.85], [-1.56, 7.04, 13.85], [1.1, 11.36, 14.3], [-4.21, 7.04, 14.3], [2.54, 9.2, 14.94], [-0.28, 5.52, 15.31], [2.65, 7.36, 15.37], [2.65, 11.04, 15.37], [0.28, 9.2, 15.43], [-2.54, 5.52, 15.8], [-1.1, 3.36, 16.44], [4.21, 7.68, 16.44], [1.56, 10.72, 16.89], [1.56, 7.68, 16.89], [0.11, 12.88, 17.52], [2.93, 9.2, 17.89], [0.0, 7.36, 17.95], [-0.0, 11.04, 17.95], [-2.93, 5.52, 18.02], [-0.11, 1.84, 18.38], [-1.56, 4.0, 19.03], [-1.58, 7.02, 18.97], [1.11, 11.38, 19.47], [-4.21, 7.06, 19.5], [2.49, 9.2, 20.15], [-0.28, 5.51, 20.45], [2.64, 7.36, 20.55], [2.64, 11.04, 20.56], [0.25, 9.19, 20.62], [-2.55, 5.51, 20.98], [-1.11, 3.36, 21.59], [4.2, 7.7, 21.57], [1.58, 10.76, 22.19], [1.58, 7.65, 22.18], [0.17, 12.92, 22.8], [2.93, 9.2, 23.15], [-0.15, 7.38, 22.97], [-0.14, 11.0, 22.98], [-2.89, 5.54, 23.18], [-0.05, 1.85, 23.53], [-1.58, 3.92, 24.13], [-1.65, 7.12, 23.91], [1.88, 4.19, 39.36], [1.89, 8.28, 39.11], [3.65, 6.16, 38.2], [1.89, 10.61, 37.16], [3.66, 8.49, 36.6], [1.89, 5.33, 36.16], [-1.65, 10.77, 34.22], [3.66, 7.64, 33.9], [1.89, 5.52, 33.26], [-1.65, 2.55, 32.09], [1.89, 7.78, 31.45], [-1.65, 12.02, 31.13], [-1.66, 2.73, 29.23], [1.86, 6.91, 28.76], [-1.65, 12.14, 28.09], [1.87, 9.22, 27.19], [3.67, 7.18, 26.28], [1.81, 3.88, 26.01], [0.11, 11.54, 39.36], [0.12, 0.92, 39.11], [-3.42, 6.16, 38.2], [0.12, 3.26, 37.16], [-3.42, 8.49, 36.6], [0.12, 12.69, 36.16], [1.89, 10.77, 34.22], [-3.42, 7.64, 33.9], [0.12, 12.88, 33.26], [-3.42, 9.91, 32.09], [0.12, 0.43, 31.45], [1.89, 12.02, 31.13], [1.89, 2.74, 29.22], [0.13, 14.27, 28.79], [-3.42, 4.84, 28.18], [0.13, 1.88, 27.21], [-3.49, 7.18, 26.19], [0.19, 11.18, 25.99], [-1.66, 4.19, 39.36], [-1.65, 8.28, 39.11], [0.11, 6.16, 38.2], [-1.65, 10.61, 37.16], [0.12, 8.49, 36.6], [-1.65, 5.33, 36.16], [0.12, 3.41, 34.22], [0.12, 7.64, 33.9], [-1.65, 5.52, 33.26], [0.12, 9.91, 32.09], [-1.65, 7.78, 31.45], [0.12, 4.66, 31.13], [0.13, 10.12, 29.21], [-1.65, 6.94, 28.77], [0.11, 4.82, 28.19], [-1.66, 9.26, 27.2], [0.14, 7.19, 26.24], [-1.65, 3.76, 26.21]], "relaxed_positions_A": [[1.72, 3.55, 6.72], [-3.59, 7.49, 6.72], [0.02, 5.52, 7.26], [-2.54, 9.2, 7.56], [-5.15, 7.31, 7.68], [0.16, 3.72, 7.68], [2.43, 5.52, 7.53], [-0.21, 9.2, 7.75], [-1.52, 11.31, 8.64], [3.79, 7.08, 8.65], [1.08, 3.96, 9.24], [1.08, 7.08, 9.23], [-2.8, 9.2, 9.77], [-0.29, 12.88, 10.11], [-2.64, 7.36, 10.2], [-2.64, 11.04, 10.2], [0.25, 1.84, 10.25], [2.79, 5.52, 10.62], [-1.1, 10.7, 11.27], [-1.1, 7.7, 11.27], [1.57, 3.35, 11.74], [-3.74, 7.69, 11.74], [0.11, 5.52, 12.36], [-2.38, 9.2, 12.73], [0.0, 0.0, 12.79], [0.0, 3.68, 12.79], [2.38, 5.52, 12.85], [-0.11, 9.2, 13.22], [-1.56, 11.36, 13.85], [3.75, 7.04, 13.85], [1.1, 4.0, 14.3], [1.1, 7.04, 14.3], [-2.77, 9.2, 14.94], [-0.28, 12.88, 15.31], [-2.65, 7.36, 15.37], [2.65, 3.68, 15.37], [0.28, 1.84, 15.43], [2.77, 5.52, 15.8], [-1.1, 10.72, 16.44], [-1.1, 7.68, 16.44], [1.56, 3.36, 16.89], [-3.75, 7.68, 16.89], [0.11, 5.52, 17.52], [-2.38, 9.2, 17.89], [0.0, 0.0, 17.95], [0.0, 3.68, 17.95], [2.38, 5.52, 18.02], [-0.11, 9.2, 18.38], [-1.58, 11.37, 18.96], [3.75, 7.05, 19.03], [1.1, 3.97, 19.49], [1.11, 7.03, 19.47], [-2.74, 9.2, 20.12], [-0.28, 12.89, 20.46], [-2.63, 7.37, 20.54], [-2.63, 11.03, 20.55], [0.32, 1.85, 20.6], [2.76, 5.53, 20.96], [-0.98, 10.88, 21.38], [-0.98, 7.52, 21.36], [1.57, 3.34, 22.12], [-3.74, 7.69, 22.15], [0.23, 5.49, 22.81], [-2.53, 9.19, 23.56], [5.23, 7.41, 23.06], [-0.04, 3.65, 23.06], [2.48, 5.5, 23.16], [-0.22, 9.18, 23.27], [-1.67, 11.22, 23.88], [3.71, 7.16, 24.17], [1.72, 10.91, 6.72], [1.72, 7.49, 6.72], [0.02, 12.88, 7.26], [2.77, 9.2, 7.56], [0.16, 7.31, 7.68], [0.16, 11.08, 7.68], [-2.88, 5.52, 7.53], [-0.21, 1.84, 7.75], [-1.52, 3.95, 8.64], [-1.52, 7.08, 8.65], [1.08, 11.32, 9.24], [-4.23, 7.08, 9.23], [2.51, 9.2, 9.77], [-0.29, 5.52, 10.11], [2.66, 7.36, 10.2], [-2.64, 3.68, 10.2], [0.25, 9.2, 10.25], [-2.52, 5.52, 10.62], [-1.1, 3.34, 11.27], [4.21, 7.7, 11.27], [1.57, 10.71, 11.74], [1.57, 7.69, 11.74], [0.11, 12.88, 12.36], [2.93, 9.2, 12.73], [0.0, 7.36, 12.79], [0.0, 11.04, 12.79], [-2.93, 5.52, 12.85], [-0.11, 1.84, 13.22], [-1.56, 4.0, 13.85], [-1.56, 7.04, 13.85], [1.1, 11.36, 14.3], [-4.21, 7.04, 14.3], [2.54, 9.2, 14.94], [-0.28, 5.52, 15.31], [2.65, 7.36, 15.37], [2.65, 11.04, 15.37], [0.28, 9.2, 15.43], [-2.54, 5.52, 15.8], [-1.1, 3.36, 16.44], [4.21, 7.68, 16.44], [1.56, 10.72, 16.89], [1.56, 7.68, 16.89], [0.11, 12.88, 17.52], [2.93, 9.2, 17.89], [0.0, 7.36, 17.95], [0.0, 11.04, 17.95], [-2.93, 5.52, 18.02], [-0.11, 1.84, 18.38], [-1.55, 4.0, 19.03], [-1.59, 7.02, 18.96], [1.11, 11.37, 19.48], [-4.21, 7.07, 19.5], [2.5, 9.21, 20.15], [-0.28, 5.51, 20.45], [2.64, 7.37, 20.55], [2.64, 11.04, 20.56], [0.26, 9.21, 20.62], [-2.55, 5.51, 20.98], [-1.11, 3.37, 21.61], [4.19, 7.7, 21.6], [1.58, 10.76, 22.19], [1.59, 7.65, 22.18], [0.16, 12.93, 22.8], [2.91, 9.21, 23.2], [-0.15, 7.38, 22.95], [-0.14, 11.0, 22.99], [-2.89, 5.53, 23.17], [-0.07, 1.85, 23.56], [-1.57, 3.94, 24.17], [-1.65, 7.12, 23.87], [1.91, 4.13, 39.43], [1.92, 8.22, 39.18], [3.68, 6.1, 38.27], [1.92, 10.55, 37.22], [3.69, 8.43, 36.67], [1.92, 5.27, 36.23], [-1.62, 10.71, 34.29], [3.69, 7.58, 33.97], [1.92, 5.46, 33.33], [-1.62, 2.49, 32.16], [1.92, 7.72, 31.52], [-1.62, 11.96, 31.2], [-1.63, 2.69, 29.23], [1.88, 6.86, 28.82], [-1.62, 12.13, 28.13], [1.88, 9.16, 27.17], [3.69, 7.13, 26.31], [1.85, 3.86, 26.08], [0.14, 11.48, 39.43], [0.15, 0.86, 39.18], [-3.39, 6.1, 38.27], [0.15, 3.19, 37.22], [-3.39, 8.43, 36.67], [0.15, 12.63, 36.23], [1.92, 10.71, 34.29], [-3.39, 7.58, 33.97], [0.15, 12.82, 33.33], [-3.39, 9.85, 32.16], [0.15, 0.36, 31.52], [1.92, 11.96, 31.2], [1.93, 2.72, 29.24], [0.18, 14.23, 28.83], [-3.38, 4.79, 28.21], [0.18, 1.81, 27.16], [-3.4, 7.17, 26.23], [0.23, 11.18, 26.05], [-1.63, 4.13, 39.43], [-1.62, 8.22, 39.18], [0.14, 6.1, 38.27], [-1.62, 10.55, 37.22], [0.15, 8.43, 36.67], [-1.62, 5.27, 36.23], [0.15, 3.35, 34.29], [0.15, 7.58, 33.97], [-1.62, 5.46, 33.33], [0.15, 9.85, 32.16], [-1.62, 7.72, 31.52], [0.15, 4.6, 31.2], [0.14, 10.09, 29.23], [-1.62, 6.88, 28.82], [0.14, 4.76, 28.22], [-1.61, 9.21, 27.19], [0.13, 7.16, 26.28], [-1.63, 3.73, 26.25]], "largest_force_eV_per_A": 0.014}, "notes_on_the_results": {"warnings": ["TaSb₂ has few states at its Fermi level, which its faces, strain or doping can therefore move, and it's calculated without spin–orbit coupling."]}, "run_times": ["structure search with the learned potential PET-MAD and D3 (194 atoms): 513 s on 16 vCPUs (AMD EPYC).", "r²SCAN+rVV10 potentials and edges of a bulk crystal in our DFT code (20 atoms): 11 s on 16 vCPUs (AMD EPYC).", "HSE06 band edges of a bulk crystal in our DFT code (20 atoms): 8 s on 16 vCPUs (AMD EPYC).", "r²SCAN+rVV10 relaxation of a slab in our DFT code, 5 runs (54 to 194 atoms): 68 to 1,729 s each on 16 vCPUs (Intel Xeon).", "r²SCAN+rVV10 single point of a slab in our DFT code, 2 runs (194 atoms): 418 to 556 s each on 60 vCPUs (AMD EPYC, Intel Xeon).", "r²SCAN+rVV10 single point of a slab in our DFT code, 3 runs (54 to 140 atoms): 255 to 697 s each on 16 vCPUs (Intel Xeon)."]}